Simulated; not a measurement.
{"formula": "Sr4InSi3", "space_group": "Pmm2", "property": "plasma frequency and Fermi velocity", "method": {"name": "r²SCAN", "program": "The DFT code and BoltzTraP2 26.3.1", "known_error": "In our tests on 28 metals, its plasma frequencies missed the measured ones by 13% in the median and were mostly too high, most of all in the magnets Fe and FeSn, at 1.7 and 2.6 times the measured."}, "notes": ["BoltzTraP2 interpolated the bands from 403 irreducible k-points. The sums over the Fermi surface are at 300 K, without spin–orbit coupling. The plasma frequency is Drude's, unscreened. All electrons are taken to have one mean free path λ, which isn't calculated. Correlations that make electrons heavier are left out."], "caution": "Some of these results are doubtful; see the notes after them.", "structure": {"cell": {"a": 4.26, "b": 4.827, "c": 11.637}, "sites": [["Sr", "1a", 0, 0, 0], ["Sr", "1b", 0, 0.5, 0.4815], ["Sr", "1c", 0.5, 0, 0.2644], ["Sr", "1d", 0.5, 0.5, 0.7725], ["In", "1a", 0, 0, 0.693], ["Si", "1b", 0, 0.5, 0.1909], ["Si", "1c", 0.5, 0, 0.551], ["Si", "1d", 0.5, 0.5, 0.0694]], "relaxed_in": "r²SCAN", "starting_structure": "a guess, made by putting other elements into another crystal's structure, and relaxing or resizing it with learned potentials"}, "values": {"plasma_frequency_eV": 2.18, "rms_fermi_velocity_1e5_m_per_s": 5.03, "resistivity_times_mean_free_path_1e-16_ohm_m2": 54.4, "lowest_plasma_frequency_eV": 0.38, "highest_plasma_frequency_eV": 2.9, "resistivity_times_mean_free_path_along_best_axis_1e-16_ohm_m2": 28.1, "resistivity_times_mean_free_path_along_worst_axis_1e-16_ohm_m2": null}, "ground_state": {"method": "r²SCAN", "program": "dft", "energy_above_hull_meV_per_atom": 20, "magnetic_order": "none"}, "notes_on_the_results": {"notes": ["The plasma frequency is 2.90 eV along b, 2.40 along a and 0.38 along c, with a root mean square of 2.18. On their own k-mesh, these sums have 0.22 states per eV and atom at the Fermi level.", "The resistivity times λ is 28.1 × 10⁻¹⁶ Ω m² along b, 52.9 along a and 1500 along c, with a harmonic mean of 54.4. A product of over 999 isn't given as a value, since it is only rough, and the k-mesh's noise can make it far too low."]}, "run_times": {"this_property": ["r²SCAN single point with band energies (8 atoms, 192 k-points, bands at 64 k-points): 27 s on 4 vCPUs (AMD EPYC).", "r²SCAN single point with band energies, 4 runs (8 atoms, 192 k-points): from 14 s (bands at 168 k-points) to 25 s (bands at 320 k-points) on 16 vCPUs (AMD EPYC), summing to 73 s.", "BoltzTraP2, band interpolation and Boltzmann transport, 3 runs (8 atoms, 4 bands): from 3 s (64 irreducible k-points) to 3 s (403 irreducible k-points) on 4 vCPUs (Intel Xeon), summing to 9 s.", "Together these used 22 vCPU-minutes."]}}